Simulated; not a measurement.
{"formula": "FrYSe4", "space_group": "P4/nbm", "property": "band gap", "method": {"name": "HSE06, without phonons or spin–orbit coupling, but for the values that name the coupling", "program": "dft", "known_error": "In our tests on 150 semiconductors to which it gave 1 to 4 eV, HSE06 missed the measured gap by 0.3 eV on average, and was up to about 1 eV too narrow in ionic ones."}, "notes": ["HSE06's band edges were sought on its k-mesh, at points where the ground state's bands lie at or near their edges, and where its own levels pointed to a narrower gap. So a place that symmetry doesn't fix is usually taken from those bands, and is only rough.", "The change that spin–orbit coupling makes to the gap is from HSE06 made self-consistent with it.", "Coordinates of k are in the reciprocal axes of the conventional cell.", "The remaining notes are on the crystal's structure and ground state.", "Nearly all the compounds of Fr from which the hull is built are copies of like elements' compounds, so a missing competing phase is likelier than usual."], "structure": {"origin_choice": 2, "cell": {"a": 6.277, "c": 9.078}, "sites": [["Fr", "2a", 0.25, 0.25, 0], ["Y", "2b", 0.25, 0.25, 0.5], ["Se", "8m", 0.1148, 0.8852, 0.3128]], "relaxed_in": "r²SCAN+rVV10", "starting_structure": "a guess, made by putting other elements into another crystal's structure, with its cell estimated from like compounds, by learned potentials and a fit to DFT's volumes"}, "values": {"band_gap_eV": 1.26, "gap_type": "indirect", "valence_top_at": "Γ", "conduction_bottom_at": "near k = (0.28, 0.28, 0)", "least_direct_gap_eV": 1.73, "least_direct_gap_at": "Γ", "band_gap_with_spin_orbit_eV": 1.25, "least_direct_gap_with_spin_orbit_eV": 1.72}, "ground_state": {"method": "r²SCAN+rVV10", "program": "dft", "energy_above_hull_meV_per_atom": 0, "band_gap_eV": 0.77, "band_gap_with_spin_orbit_eV": 0.76, "magnetic_order": "none"}, "run_times": {"this_property": ["HSE06 single point with band energies, 2 runs (12 atoms, bands at 1 k-point): 14 s (18 k-points) and 26 s (32 k-points) on 32 vCPUs (Intel Xeon).", "HSE06+SOC single point with band energies (12 atoms, 18 k-points, bands at 1 k-point): 10 min on 32 vCPUs (Intel Xeon).", "Together these used 5.9 vCPU-hours."]}}